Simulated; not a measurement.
{"formula": "Ti5NbAl6", "space_group": "Immm", "property": "magnetic ground state among collinear orders", "method": {"name": "r²SCAN", "program": "dft", "known_error": "On metals with no moment on V to Ni or in an f shell in our tests, it told rightly whether a magnet has a net moment or is an antiferromagnet in 4 of 7, gave moments to 7 of 18 that have no magnetic order, and made weak magnets' moments several times too large. Its competing phases and elements may have used any of our builds. Put on one zero, their energies agreed within 0.13 meV per atom in nine of ten, but about one magnetic run in fifty ended in another state."}, "notes": ["The moments are spins alone, and a site's is that within a sphere whose radius is about 0.4 of its atom's shortest bond.", "A label such as Ti1 counts that element's sites, in the structure's order."], "caution": "Some of these results are doubtful; see the notes after them.", "values": {"magnetic_order": "ferrimagnetic", "kind_of_order_is_decided_in_this_method": false, "net_moment_μB_per_formula_unit": 0.09, "magnetisation_T": 0.005, "site_moments_μB": {"Ti1": -0.5, "Ti2": -0.35, "Ti3": 0.52, "Nb": 0.22}, "spin_polarisation_at_fermi_level_percent": -21, "list_of_orders": [{"order": "the ground state's order (spins opposed in all of the Nb–Ti2 pairs at 2.81 Å, all of the Ti1–Ti3 pairs at 2.81 Å, none of the Ti3–Ti3 pairs at 3.98 Å and none of the Ti1–Ti1 pairs at 7.50 Å)", "energy_meV_per_magnetic_atom": -2.3}, {"order": "no moments", "energy_meV_per_magnetic_atom": 0}]}, "structure": {"cell": {"a": 3.974, "b": 8.185, "c": 11.936}, "sites": [["Ti", "2a", 0, 0, 0], ["Ti", "4i", 0, 0, 0.3334], ["Ti", "4j", 0.5, 0, 0.1669], ["Nb", "2d", 0.5, 0, 0.5], ["Al", "4h", 0, 0.2514, 0.5], ["Al", "8l", 0, 0.2493, 0.1675]], "relaxed_in": "r²SCAN", "starting_structure": "a guess, made by putting other elements into another crystal's structure, and relaxing or resizing it with learned potentials"}, "ground_state": {"method": "r²SCAN", "program": "dft", "energy_above_hull_meV_per_atom": 0}, "notes_on_the_results": {"notes": ["By their coarse meshes of k-points, the list's energies can be several meV off.", "The polarisation is averaged over about 0.1 eV, and is negative since it favours the minority spin.", "The magnetic order is undecided, since the lowest states are too close to rank with confidence. The values are for one of them. Spins are opposed in all of the Ti2–Ti3 pairs at 2.81 Å and in all of the Ti1–Ti3 pairs at 2.81 Å. Only some starts reach its moments, and DFT often gives such a metal moments that the real one lacks, so this one's may not be real.", "This is the lowest state found from 11 collinear starts. The list's distances and energies, per Ti, are from rougher runs with fewer k-points, on the structure relaxed from parallel spins. With the two compared states relaxed and with the full k-points, this state lies 2.9 meV per Ti below the state without moments."]}}